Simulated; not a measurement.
{"property": "nucleation of a metal on a surface: a small cluster, flat against heaped", "metal": "Co", "atoms": 4, "substrate": "bare rutile TiO₂(110)", "series": ["Co clusters on bare rutile TiO₂(110), by the number of atoms", "Clusters of 4 atoms on bare rutile TiO₂(110), by the metal", "Clusters of 4 Co atoms, by the substrate"], "slab": "The slab was cut from the bulk crystal, with 3 trilayers, of which the lowest is held. Its back has split water, which stands in for the crystal below. Its cell has 126 atoms. Binding on this face swings with the number of layers. The slab's highest filled level lies in its lower half, about 0.3 eV inside the upper half's gap.", "method": "Plane-wave PAW DFT, with a dipole correction, a 2×2 k-mesh and 0.03 eV of Gaussian smearing, from which the energies are extrapolated to none. r²SCAN+rVV10 (cutoff 570 eV) chose the structures. PBEsol (510 eV) and rev-vdW-DF2 (510 eV) relaxed those again wherever they give a value, with no wider search. All are on r²SCAN+rVV10's lattice. HSE06+D3(BJ) (510 eV) gives single points on r²SCAN+rVV10's structures. In the DFT code each final energy had a search for lower electronic states with collinear spins, which doesn't try every magnetic order. There is no spin–orbit, zero-point or thermal term, and no vibrations were calculated. The free atom is in each method's lowest state, which needn't be the real atom's.", "search": "The learned potentials PET-MAD-S v1.6.0 and PET-OMat-S v1.0.0 (with D3) and a third one relaxed 522 random, grown and altered starts, some of them as deep as the lone adatom, and any that split or came within 4.3 Å of its periodic image was dropped. r²SCAN+rVV10 at 450 eV on a 1×1 k-mesh shifted off Γ began to relax 26 of their low structures, and went on with 8, of which 3 had the full settings. A potential also chose some of the relaxations' steps, but every structure here ends on DFT's own forces (at most 0.06 eV/Å, or 0.08 in the other relaxed methods). The lone adatom was relaxed from a structure that another search had found.", "definitions": "A cluster is heaped if an atom sits on top of others, or stands over 1.2 Å above one and clearly further from the slab, so an upright one counts. Any other is called flat, and can be tilted, puckered or even three-dimensional. Either may be a saddle. One under which a bond of the slab has parted counts apart, as reacted. Reactions, alloying and defects weren't searched for. But for their difference, the energies are of the lower of flat and heaped, and a positive binding is a gain.", "known_errors": "This method missed our own marks against measurements. In r²SCAN+rVV10, dimers' binding on metals had a median error of 47% (0.09 eV; always guessing the measured median gives 34%), too strong in 6 of 14, with the right sign in 10 of 11 changes over 0.1 eV. Lone atoms' binding, nearly all on metals, had a median error of 26% (0.53 eV; always guessing the measured median gives 15%), too strong in 21 of 26, with the right sign in 48 of 62 changes over 0.1 eV. Whether the flat cluster of six is the lower gave the observed wetting in 50 of 59 pairs, and wrongly said 'wets' in 9 and 'does not wet' in 0, while guessing that metals alone are wetted gets 50. No nitride, silica or passivated face was among these. A search of twice the effort from another seed, on 25 random pairs of this sort, ended over 0.1 eV lower for 8 of 129 structures and as much higher for 1 (by at most 1.2 eV, or 11% of that one's binding against free atoms). It found 6 forms that the first hadn't, and missed 3. With a denser mesh (and a metal one layer thicker) or a wider sheet, the binding per atom of 12 clusters of four against free atoms moved by at most 0.09 eV (2%). Heaped less flat moved by at most 0.11 eV (10% of its mean size), but for one case whose new search missed the lowest heap, by 2.0 eV.", "doubts": ["Some of these results are doubtful; see the notes after them."], "energies_eV": {"heaped less flat, for the whole cluster (positive if flat is lower)": {"r²SCAN+rVV10": 0.35, "PBEsol": -0.38, "rev-vdW-DF2": -0.2, "HSE06+D3(BJ)": 0.34}, "binding per atom, against lone adatoms": {"r²SCAN+rVV10": -0.12, "PBEsol": -0.19, "rev-vdW-DF2": 0.08, "HSE06+D3(BJ)": 0.2}, "binding of the last atom, against a lone adatom": {"r²SCAN+rVV10": -0.1, "PBEsol": -0.18}, "energy per atom over the bulk metal": {"r²SCAN+rVV10": 1.65, "PBEsol": 1.93, "rev-vdW-DF2": 1.8}, "binding per atom, against free atoms": {"r²SCAN+rVV10": 3.25, "PBEsol": 3.89, "rev-vdW-DF2": 3.37, "HSE06+D3(BJ)": 2.33}, "binding against two clusters, of 2 and 2 atoms": {"r²SCAN+rVV10": -0.03, "PBEsol": -0.23, "rev-vdW-DF2": 0.79}}, "agreement_on_the_sign": {"heaped less flat, for the whole cluster (positive if flat is lower)": "the methods disagree", "binding per atom, against lone adatoms": "the methods disagree"}, "structures_in_r²SCAN+rVV10": {"surface_cell_ang": [[10.97, 0.0], [3.31, 10.46]], "flat": {"shape": "planar", "raised_atoms": 0, "distances_between_neighbours_ang": [2.35, 2.41, 2.41, 2.63, 2.63], "each_atom's_nearest_in_the_slab_ang": ["O 2.00", "O 2.03, O 2.05, O 2.07", "O 2.00", "O 2.03, O 2.05, O 2.07"], "heights_over_the_clean_slab's_highest_atom_but_H_ang": [0.73, 0.63, 0.73, 0.63], "largest_move_of_a_slab_atom_but_H_ang": 0.3, "bader_charge_e": 2.0, "atoms'_Hirshfeld_moments_muB": [2.0, 2.1, 2.0, 2.1], "moment_of_the_cell_muB": 7.1, "work_function_eV": 4.07, "binding_within_the_cluster_lifted_off_and_frozen_eV": 6.75, "binding_of_that_frozen_cluster_to_the_slab_eV": 6.24, "distance_to_its_periodic_image_ang": 6.7, "atoms_from_its_middle_ang": ["Co -1.15 0.24 0.05", "Co -0.23 -2.22 -0.05", "Co 1.15 -0.25 0.05", "Co 0.23 2.22 -0.05"], "nearest_slab_atoms_ang": ["O -1.98 0.06 -1.75", "O 1.98 -0.05 -1.76", "O 0.48 1.93 -2.04", "O -0.49 -1.93 -2.05", "O -0.53 -4.16 -0.61", "O 0.52 4.17 -0.61", "O 1.74 -2.39 -0.64", "O -1.74 2.40 -0.64", "Ti 0.00 0.00 -2.06", "Ti 0.76 -3.55 -2.03", "Ti -0.77 3.56 -2.03", "Ti 2.43 1.81 -2.15", "Ti -2.43 -1.80 -2.15", "Ti 3.15 -1.76 -1.75", "Ti -3.15 1.76 -1.75", "O 4.27 -0.85 -0.63", "O -4.28 0.86 -0.63"]}, "heaped": {"shape": "three-dimensional", "raised_atoms": 1, "distances_between_neighbours_ang": [2.26, 2.27, 2.27, 2.39, 2.65, 2.82], "each_atom's_nearest_in_the_slab_ang": ["O 1.95, O 2.01", "O 2.01, O 2.05", "O 1.95, O 2.21", "O 3.77"], "heights_over_the_clean_slab's_highest_atom_but_H_ang": [0.58, 0.7, 0.49, 2.26], "largest_move_of_a_slab_atom_but_H_ang": 0.35, "bader_charge_e": 1.44, "atoms'_Hirshfeld_moments_muB": [1.9, 1.9, 1.7, 2.0], "moment_of_the_cell_muB": 6.5, "work_function_eV": 3.82, "binding_within_the_cluster_lifted_off_and_frozen_eV": 6.8, "binding_of_that_frozen_cluster_to_the_slab_eV": 5.83, "distance_to_its_periodic_image_ang": 8.4, "atoms_from_its_middle_ang": ["Co -0.31 -1.39 -0.43", "Co 1.53 0.13 -0.31", "Co -1.09 1.14 -0.52", "Co -0.12 0.12 1.25"], "nearest_slab_atoms_ang": ["O 0.03 -3.22 -0.99", "O -1.38 1.10 -2.45", "O 2.41 -1.53 -1.01", "O 0.12 -0.96 -2.35", "O 2.53 0.88 -1.93", "O -1.21 3.28 -1.03", "Ti 0.56 1.04 -2.41", "O -3.53 1.70 -1.02", "Ti -1.86 -0.79 -2.37", "Ti 1.36 -2.55 -2.28", "Ti -2.58 2.76 -2.25", "O -2.31 -2.70 -2.16", "Ti 3.79 -0.80 -2.11", "O 1.11 2.86 -2.23"]}}, "states_in_HSE06+D3(BJ)": {"flat": {"moment_of_the_cell_muB": 6.5, "work_function_eV": 3.89}, "heaped": {"moment_of_the_cell_muB": 6.0, "work_function_eV": 3.42}, "clean slab": {"band_edges_from_the_vacuum_on_a_2x2_mesh_through_Gamma_eV": [-8.27, -4.88]}, "D3's_part_of_heaped_less_flat_which_can_jump_with_coordination_eV": 0.15}, "lone_adatom": {"binding_against_the_free_atom_eV": {"r²SCAN+rVV10": 3.37, "PBEsol": 4.08, "rev-vdW-DF2": 3.29, "HSE06+D3(BJ)": 2.13}, "in_r²SCAN+rVV10": {"each_atom's_nearest_in_the_slab_ang": ["O 1.97, O 1.97, O 2.11, O 2.11, O 2.12, O 2.12"], "heights_over_the_clean_slab's_highest_atom_but_H_ang": [-2.76], "largest_move_of_a_slab_atom_but_H_ang": 0.29, "bader_charge_e": 0.99, "atoms'_Hirshfeld_moments_muB": [1.9], "moment_of_the_cell_muB": 2.0, "work_function_eV": 5.12}}, "free_atom's_unpaired_electrons": {"r²SCAN+rVV10": 3.0, "PBEsol": 3.0, "rev-vdW-DF2": 3.0, "HSE06+D3(BJ)": 3.0}, "bulk_metal_cohesive_energy_eV": {"r²SCAN+rVV10": 4.89, "PBEsol": 5.82, "rev-vdW-DF2": 5.17}, "fcc_Co_over_the_hcp_that_is_the_reference_eV": {"r²SCAN+rVV10": -0.04, "PBEsol": 0.02, "rev-vdW-DF2": 0.02}, "clean_slab_in_r²SCAN+rVV10": {"band_edges_from_the_vacuum_on_a_2x2_mesh_through_Gamma_eV": [-7.53, -5.3]}, "other_runs": "Those of the lone adatom, the clean slab and the other references are in this pair's record of two atoms, and each smaller cluster's in its own.", "notes_on_the_results": {"doubts": ["The lone adatom lies 2.8 Å below the slab's highest atom but H, and so in the surface or a hollow of it.", "An atom of the flat cluster of 3 lies 2.7 Å below the slab's highest atom but H, and so in the surface or a hollow of it.", "In r²SCAN+rVV10 the lone adatom has sunk into the surface, while 4 of the 4 atoms of the cluster that the energies use lie over 1.5 Å higher. So its bindings against lone adatoms include the cost of bringing those up, and don't say how atoms bind when they meet on top of the surface.", "The lowest clusters of 2 and 3 lie at another depth than this size's, by over 1.5 Å. So a binding that counts from such a one includes a change of place, and can be large and of either sign.", "No energy in HSE06+D3(BJ) is given that would use r²SCAN+rVV10's flat cluster of 2. ", "No energy in rev-vdW-DF2 is given that would use r²SCAN+rVV10's flat cluster of 3. ", "The program questioned the state or energy of the lone adatom in HSE06+D3(BJ) (changed_filling, excitonic_instability), the flat cluster in HSE06+D3(BJ) (dispersion_reference_change, excitonic_instability) and the heaped cluster in HSE06+D3(BJ) (dispersion_reference_change, excitonic_instability)."]}, "run_times": ["relaxations with a learned potential, and not DFT, 5 runs (130 atoms): 1 to 35 s each on one shared H100.", "search for a cluster's structures on the learned potential PET-MAD-S v1.6.0 (130 atoms): 870 s on 8 vCPUs (AMD EPYC).", "search for a cluster's structures on the learned potential PET-OMat-S v1.0.0 (130 atoms): 476 s on 8 vCPUs (Intel Xeon).", "r²SCAN+rVV10 points of a first look at a cluster, in the DFT code, 8 runs (130 atoms): 125 to 534 s each on 8 vCPUs (AMD EPYC, AMD EPYC 9755, Intel Xeon).", "r²SCAN+rVV10 points of a first look at a cluster (first steps chosen on PET-MAD-S v1.6.0, corrected to them), in the DFT code, 8 runs (130 atoms): 223 to 2,518 s each on 8 vCPUs (AMD EPYC, Intel Xeon).", "r²SCAN+rVV10 points of a first look at a cluster (first steps chosen on PET-OMat-S v1.0.0, corrected to them), in the DFT code, 4 runs (130 atoms): 168 to 850 s each on 8 vCPUs (AMD EPYC, AMD EPYC 9755).", "r²SCAN+rVV10 points that relax a cluster (first steps chosen on PET-MAD-S v1.6.0, corrected to them), in the DFT code, 4 runs (130 atoms): 508 to 1,198 s each on 8 vCPUs (AMD EPYC, Intel Xeon).", "r²SCAN+rVV10 points that relax a cluster (first steps chosen on PET-OMat-S v1.0.0, corrected to them), in the DFT code, 2 runs (130 atoms): 376 to 615 s each on 8 vCPUs (AMD EPYC).", "r²SCAN+rVV10 points that relax a cluster, in the DFT code, 2 runs (130 atoms): 692 to 718 s each on 8 vCPUs (AMD EPYC).", "r²SCAN+rVV10 points that relax a cluster, with the search for lower states (first steps chosen on PET-OMat-S v1.0.0, corrected to them), in the DFT code, 2 runs (130 atoms): 2,224 to 3,345 s each on 16 vCPUs (Intel Xeon).", "r²SCAN+rVV10 points that relax a cluster, with the search for lower states (first steps chosen on PET-MAD-S v1.6.0, corrected to them), in the DFT code (130 atoms): 3,933 s on 16 vCPUs (AMD EPYC 9755).", "search for a cluster's structures at the lone adatom's depth, on the learned potential PET-MAD-S v1.6.0 (130 atoms): 176 s on 16 vCPUs (Intel Xeon).", "search for a cluster's structures at the lone adatom's depth, on the learned potential PET-OMat-S v1.0.0 (130 atoms): 133 s on 16 vCPUs (Intel Xeon).", "r²SCAN+rVV10 points of a first look at a cluster (first steps chosen on PET-MAD-S v1.6.0, corrected to them), in the DFT code, 3 runs (130 atoms): 20 to 52 s each on one H100.", "r²SCAN+rVV10 points of a first look at a cluster (first steps chosen on PET-OMat-S v1.0.0, corrected to them), in the DFT code, 3 runs (130 atoms): 22 to 43 s each on one H100.", "PBEsol points that relax a cluster, with the search for lower states (first steps chosen on PET-OMat-S v1.0.0, corrected to them), in the DFT code (130 atoms): 1,846 s on 16 vCPUs (AMD EPYC 9755).", "rev-vdW-DF2 points that relax a cluster, with the search for lower states (first steps chosen on PET-OMat-S v1.0.0, corrected to them), in the DFT code (130 atoms): 1,687 s on 16 vCPUs (Intel Xeon).", "HSE06+D3(BJ) single point, with no result as it ran out of memory, 2 runs: 4,558 to 7,646 s each on 32 vCPUs (AMD EPYC, Intel Xeon).", "HSE06+D3(BJ) single point of a cluster on its slab, with the search for lower states, in the DFT code, 2 runs (130 atoms): 285 to 336 s each on one H100.", "r²SCAN+rVV10 single points of a cluster lifted off its slab, with the search for lower states, in the DFT code, 2 runs (4 atoms): 1,096 to 1,141 s each on 8 vCPUs (AMD EPYC 9755, Intel Xeon).", "PBEsol points that relax a cluster, with the search for lower states (first steps chosen on PET-MAD-S v1.6.0, corrected to them), in the DFT code (130 atoms): 1,483 s on 16 vCPUs (Intel Xeon).", "rev-vdW-DF2 points that relax a cluster, with the search for lower states (first steps chosen on PET-MAD-S v1.6.0, corrected to them), in the DFT code (130 atoms): 3,068 s on 16 vCPUs (Intel Xeon)."]}